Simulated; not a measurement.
{"material": "R-3 BaSnF₆(10-10) on Pnma Sr₃GeO(010)", "family": "junctions of semiconductors and insulators", "design": {"substrate": "Sr3GeO", "film": "BaSnF6", "fit": 1}, "method": "One abrupt interface between two stoichiometric slabs in vacuum, at 0 K, with the film strained to the substrate. Indices are on the axes of each space group's standard setting. Each crystal was relaxed beforehand in r²SCAN+rVV10 in VASP. The learned potential PET-MAD ranked its faces and endings, and with D3 chose the arrangement, and but for magnetic metals and some other magnets set the film's thinning and inner displacements and each slab's far face, which DFT holds as they are. r²SCAN+rVV10 in our DFT code (PAW, 480 eV, dipole correction) relaxed up to 6 Å on each side of the interface, and the same atoms of each slab alone, for up to three pairs of endings. The values are those of the pair with the highest work of separation less the cost of its two cuts, which is the potential's less what the bare slabs gain in DFT. Band edges are those of the unstrained bulk crystals in HSE06, plus any spin–orbit shift from r²SCAN in VASP, lined up by the atoms' potentials in each slab's middle, and followed to the interface along any field there.", "check_against_measurements": {"summary": "The valence offsets were compared with published measurements on 103 pairs, whatever face was measured, and the conduction offsets on 40, many of them derived from measured gaps. They were 0.91 and 0.93 eV off (root mean square). Half of the valence offsets were within 0.38 eV, but 19 missed by over 1 eV, and the worst by 3.9 eV. Sorted afterwards, those with a face that is said to be made neutral by a partly filled plane, or with a warning of a field, did no better than predicting no change, and those with a gap of over 6 eV were about 1.2 eV off. The work and the dipole are unchecked. About a fifth of the library was added after this comparison: most of its magnets, ordered alloys and semimetals, every crystal of over 24 atoms, and those with Pr, Nd or a noble gas.", "properties": {"valence offset": {"bar": "missed, with a mean error in a change of 0.92 eV, against a bar of 0.35 and 1.76 for predicting no change", "least_change_taken_as_resolved": "0.95 eV"}, "conduction offset": {"bar": "missed, with a mean error in a change of 0.70 eV, against a bar of 0.35 and 1.42 for predicting no change", "least_change_taken_as_resolved": "0.95 eV"}}}, "warnings": ["Nothing tests how far the two crystals would react in time, or whether this interface could be grown. Other faces, endings or oxygen contents can give very different values."], "caution": "Some of these results are doubtful; see the notes after them.", "substrate": {"formula": "Sr3GeO", "space_group": "Pnma", "lattice_lengths_A": [7.117, 10.069, 7.128], "face": "(010)", "cells_in_the_ending": 1, "outer_planes_before_relaxing": "Sr₂O, Sr₂Ge₂ at 2.5 Å (the cut goes through a plane of Sr₄O₂, and leaves it partly filled, with Sr₂O)", "on_the_relaxed_bare_face": "each element's outermost atom lies at a depth of 0.0 Å for Sr, 0.3 Å for O and 2.9 Å for Ge", "hse06_gap_eV": 0.66, "r2scan_rvv10_gap_without_spin_orbit_coupling_eV": 0.51, "spin_orbit_coupling_included": true, "bare_ionisation_energy_eV": 2.38, "bare_electron_affinity_eV": 1.72}, "film": {"formula": "BaSnF6", "space_group": "R-3", "lattice_lengths_A": [7.32, 7.32, 7.318], "face": "(10-10)", "cells_in_the_ending": 1, "outer_planes_before_relaxing": "F, F at 0.4 Å, F at 1.1 Å, BaSn at 1.5 Å (the cut goes through a plane of F₂, and leaves it partly filled, with F)", "on_the_relaxed_bare_face": "each element's outermost atom lies at a depth of 0.0 Å for F, 1.4 Å for Sn and 1.6 Å for Ba", "note": "The lattice lengths are the unstrained crystal's, and the bare levels the strained film's.", "hse06_gap_eV": 7.75, "r2scan_rvv10_gap_without_spin_orbit_coupling_eV": 6.27, "spin_orbit_coupling_included": true, "bare_ionisation_energy_eV": 11.25, "bare_electron_affinity_eV": 3.5}, "fit": "1 cell of BaSnF₆(10-10) on 1 of Sr₃GeO(010), with [0001] along [100], in 50.7 Å² and 122 atoms; the film is strained by −2.6% and −2.8% in the plane and +2.0% along its normal", "values": {"valence_offset_eV": -6.46, "conduction_offset_eV": 0.63, "work_of_separation_J_per_m2": 2.7, "shortest_distance_across_A": 2.33, "interface_dipole_eV": 2.41, "alignment": "straddling (type I), with the lower conduction edge in Sr₃GeO and the higher valence edge in Sr₃GeO"}, "standard_errors": {}, "definitions": {"valence_offset_eV": "The film's valence edge less the substrate's.", "conduction_offset_eV": "The film's conduction edge less the substrate's.", "work_of_separation_J_per_m2": "The energy to part the interface into two relaxed slabs, with the film still strained.", "shortest_distance_across_A": "The shortest distance between an atom of the substrate and one of the film.", "interface_dipole_eV": "How far joining raises the film's levels against the substrate's, from where a common vacuum level puts them."}, "search": ["the learned potential PET-MAD, with D3's dispersion, relaxed 32 placings, and has a work of separation of 2.59 J/m² for this one", "Sr₃GeO ends, before relaxing and in one cell of its face, in Sr₂O, Sr₂Ge₂ at 2.5 Å (the cut goes through a plane of Sr₄O₂, and leaves it partly filled, with Sr₂O)", "BaSnF₆ ends, before relaxing and in one cell of its face, in F, F at 0.4 Å, F at 1.1 Å, BaSn at 1.5 Å (the cut goes through a plane of F₂, and leaves it partly filled, with F)"], "other_endings": [], "bonding": "shortest distance across 2.33 Å (F–Sr, the film's atom first); contacts within 1.17 times their covalent radii and 0.7 Å of both atoms' shortest: F–Sr 29.6 per nm² at 2.33–2.63 Å, Ba–O 2.0 per nm² at 2.63 Å", "structure": {"cell_A": [[7.117, 0.0, 0.0], [0.0, 7.128, 0.0], [0.0, 0.0, 60.48]], "symbols": "O Sr Sr Sr Sr Ge Ge Sr Sr O O Sr Sr Sr Sr Ge Ge Sr Sr O O Sr Sr Sr Sr Ge Ge Sr Sr O O Sr Sr Sr Sr Ge Ge Sr Sr O O Sr Sr Sr Sr Ge Ge Sr Sr O F F F Ba Sn F F F F F F Ba Sn F F F F F F Ba Sn F F F F F F Ba Sn F F F F F F Ba Sn F F F F F F Ba Sn F F F F F F Ba Sn F F F F F F Ba Sn F F F F F F Ba Sn F F F", "substrate_atoms": 50, "positions_from_the_learned_potential_A": [[3.64, 3.91, 7.37], [2.04, 5.38, 7.61], [5.51, 5.0, 7.57], [7.02, 0.61, 9.68], [3.47, 2.79, 9.4], [3.86, 6.9, 9.69], [0.24, 3.67, 9.73], [5.54, 5.11, 11.82], [2.01, 5.51, 11.81], [0.03, 0.05, 12.15], [3.58, 3.51, 12.22], [1.61, 2.0, 12.51], [5.13, 1.58, 12.5], [0.04, 6.72, 14.7], [3.6, 3.97, 14.7], [3.44, 0.03, 14.7], [7.0, 3.54, 14.7], [5.17, 1.61, 16.92], [1.61, 1.95, 16.92], [3.56, 3.56, 17.22], [0.0, 0.0, 17.22], [1.95, 5.52, 17.51], [5.51, 5.17, 17.51], [7.07, 0.41, 19.74], [3.51, 3.16, 19.74], [3.68, 7.1, 19.74], [0.12, 3.59, 19.74], [5.51, 5.17, 21.96], [1.95, 5.52, 21.96], [0.0, 0.0, 22.25], [3.56, 3.56, 22.25], [1.61, 1.95, 22.55], [5.17, 1.61, 22.55], [0.04, 6.72, 24.77], [3.6, 3.97, 24.77], [3.44, 0.03, 24.77], [7.0, 3.54, 24.77], [5.22, 1.66, 27.19], [1.63, 1.91, 27.05], [3.52, 3.55, 27.2], [0.02, 7.12, 27.18], [1.86, 5.45, 27.67], [5.43, 5.22, 27.53], [7.09, 0.54, 30.51], [3.34, 2.96, 30.39], [3.91, 6.85, 29.7], [0.01, 3.65, 29.6], [6.04, 4.19, 32.77], [2.57, 5.91, 32.66], [3.69, 3.87, 32.5], [0.29, 2.15, 53.11], [2.98, 0.78, 52.77], [2.88, 3.27, 52.02], [5.16, 1.88, 51.49], [1.64, 1.77, 51.73], [0.38, 0.28, 51.27], [2.67, 5.81, 50.87], [5.21, 4.4, 50.65], [0.45, 2.93, 50.59], [2.75, 1.37, 50.12], [5.17, 6.9, 49.88], [0.43, 5.41, 49.41], [3.95, 5.39, 49.47], [2.78, 3.87, 49.04], [5.15, 2.29, 48.76], [0.4, 0.79, 48.41], [2.78, 6.43, 48.26], [5.19, 4.98, 47.99], [0.44, 3.34, 47.63], [2.77, 1.83, 47.3], [6.33, 1.85, 47.25], [5.09, 0.36, 46.88], [0.37, 5.84, 46.6], [2.81, 4.38, 46.26], [5.11, 2.88, 46.1], [0.42, 1.41, 45.76], [2.82, 6.89, 45.47], [5.14, 5.41, 45.1], [1.58, 5.41, 45.1], [0.35, 3.93, 44.73], [2.75, 2.28, 44.45], [5.18, 0.81, 44.1], [0.36, 6.44, 43.95], [2.8, 4.97, 43.6], [5.19, 3.33, 43.32], [0.4, 1.84, 42.95], [3.96, 1.84, 42.95], [2.72, 0.36, 42.57], [5.12, 5.84, 42.29], [0.44, 4.38, 41.94], [2.73, 2.88, 41.79], [5.17, 1.41, 41.45], [0.45, 6.89, 41.16], [2.77, 5.41, 40.79], [6.33, 5.41, 40.79], [5.09, 3.93, 40.42], [0.37, 2.28, 40.14], [2.81, 0.81, 39.79], [5.11, 6.44, 39.64], [0.42, 4.97, 39.29], [2.74, 3.38, 38.9], [5.11, 1.87, 38.83], [1.57, 1.82, 38.64], [0.35, 0.32, 38.21], [2.78, 5.96, 37.93], [5.21, 4.47, 37.55], [0.33, 2.79, 37.41], [2.73, 1.43, 37.09], [5.12, 0.07, 36.74], [0.5, 5.25, 36.66], [4.01, 5.59, 36.46], [2.91, 4.0, 36.12], [5.33, 2.49, 34.8], [2.71, 6.47, 35.2], [4.59, 0.21, 33.46], [5.31, 5.24, 34.99], [0.98, 4.29, 34.15], [2.75, 2.28, 34.17], [6.38, 0.75, 34.32], [0.08, 6.34, 32.53], [6.67, 1.86, 32.59], [2.13, 1.16, 31.81]], "relaxed_positions_A": [[3.64, 3.91, 7.37], [2.04, 5.38, 7.61], [5.51, 5.0, 7.57], [7.02, 0.61, 9.68], [3.47, 2.79, 9.4], [3.86, 6.9, 9.69], [0.24, 3.67, 9.73], [5.54, 5.11, 11.82], [2.01, 5.51, 11.81], [0.03, 0.05, 12.15], [3.58, 3.51, 12.22], [1.61, 2.0, 12.51], [5.13, 1.58, 12.5], [0.04, 6.72, 14.7], [3.6, 3.97, 14.7], [3.44, 0.03, 14.7], [7.0, 3.54, 14.7], [5.17, 1.61, 16.92], [1.61, 1.95, 16.92], [3.56, 3.56, 17.22], [0.0, 0.0, 17.22], [1.95, 5.52, 17.51], [5.51, 5.17, 17.51], [7.07, 0.41, 19.74], [3.51, 3.16, 19.74], [3.68, 7.1, 19.74], [0.12, 3.59, 19.74], [5.51, 5.17, 21.96], [1.95, 5.52, 21.96], [0.0, 0.0, 22.25], [3.56, 3.56, 22.25], [1.61, 1.95, 22.55], [5.17, 1.61, 22.55], [0.04, 6.72, 24.77], [3.6, 3.97, 24.77], [3.44, 0.03, 24.77], [7.0, 3.54, 24.77], [5.33, 1.77, 27.18], [1.79, 1.8, 27.18], [3.55, 3.62, 27.09], [0.0, 7.08, 27.1], [1.82, 5.39, 27.65], [5.36, 5.33, 27.62], [6.9, 0.72, 31.01], [3.25, 2.83, 31.24], [3.64, 7.22, 29.48], [0.09, 3.47, 29.38], [5.74, 4.31, 33.45], [2.17, 6.1, 33.52], [3.38, 4.15, 33.12], [0.33, 2.41, 53.76], [3.02, 1.04, 53.42], [2.92, 3.53, 52.68], [5.2, 2.14, 52.14], [1.68, 2.03, 52.38], [0.42, 0.55, 51.93], [2.71, 6.07, 51.52], [5.25, 4.66, 51.3], [0.49, 3.19, 51.24], [2.79, 1.63, 50.77], [5.21, 7.16, 50.54], [0.47, 5.67, 50.06], [3.99, 5.66, 50.13], [2.82, 4.13, 49.69], [5.19, 2.55, 49.41], [0.44, 1.05, 49.06], [2.82, 6.69, 48.91], [5.23, 5.24, 48.65], [0.48, 3.6, 48.29], [2.81, 2.09, 47.96], [6.37, 2.11, 47.9], [5.13, 0.62, 47.54], [0.41, 6.1, 47.26], [2.85, 4.64, 46.91], [5.15, 3.14, 46.76], [0.46, 1.67, 46.41], [2.86, 7.15, 46.13], [5.18, 5.67, 45.76], [1.62, 5.67, 45.76], [0.39, 4.19, 45.38], [2.79, 2.54, 45.1], [5.22, 1.07, 44.75], [0.4, 6.7, 44.6], [2.84, 5.24, 44.25], [5.23, 3.59, 43.97], [0.44, 2.1, 43.6], [4.0, 2.11, 43.6], [2.76, 0.62, 43.23], [5.16, 6.1, 42.95], [0.48, 4.64, 42.6], [2.77, 3.14, 42.45], [5.21, 1.67, 42.1], [0.49, 7.15, 41.82], [2.81, 5.67, 41.45], [6.37, 5.67, 41.45], [5.13, 4.19, 41.07], [0.41, 2.54, 40.79], [2.85, 1.07, 40.44], [5.15, 6.7, 40.29], [0.46, 5.24, 39.94], [2.84, 3.6, 39.67], [5.21, 2.2, 39.24], [1.63, 2.09, 39.31], [0.39, 0.61, 39.0], [2.57, 6.09, 38.79], [5.14, 4.6, 38.08], [0.48, 3.1, 38.06], [2.86, 1.77, 37.79], [6.13, 0.94, 36.82], [0.39, 5.62, 37.24], [3.96, 6.16, 37.27], [2.82, 4.63, 36.51], [5.08, 2.79, 35.28], [1.75, 7.15, 35.67], [4.1, 0.53, 34.12], [5.71, 5.97, 35.26], [0.73, 4.38, 34.73], [2.49, 2.53, 35.0], [6.07, 0.96, 34.74], [-0.03, 6.03, 32.45], [5.49, 2.27, 32.11], [1.72, 1.35, 32.47]], "largest_force_eV_per_A": 0.044}, "notes_on_the_results": {"warnings": ["Alone, the slab of Sr₃GeO has states deep in its gap, as a face that isn't fully reconstructed does. Its bare levels, the dipole and the work may therefore be far from a real surface's, and so may the line-up where the crystals hardly bond.", "In the slab of BaSnF₆, the elements' potentials have shifted from the bulk's by amounts that differ by 0.27 eV, and their mean places its edges.", "BaSnF₆'s bare levels, and so the dipole, are those of its partly filled plane, and may be far from a real surface's. So may the line-up, where the crystals hardly bond.", "The joined cell has next to no gap in r²SCAN, so the offsets depend on how the states there are filled.", "The joined cell has rearranged, moving an atom of Sr in Sr₃GeO by 1.7 Å and an atom of F in BaSnF₆ by 3.4 Å, and another search could end elsewhere.", "The crystals have begun to react or mix, and the values include that. These atoms have lost at least half of their shortest bonds to their own crystal, and are bonded to the other: 2 Sr of Sr₃GeO (from O to F) and 5 F of BaSnF₆ (from Sn to Sr).", "Alone, the slab of Sr₃GeO has rearranged, moving an atom of Sr by 1.7 Å. Its bare levels are that slab's, and the work is measured against it."]}, "run_times": ["structure search with the learned potential PET-MAD and D3 (122 atoms): 401 s on 16 vCPUs (AMD EPYC).", "r²SCAN+rVV10 potentials and edges of a bulk crystal in our DFT code, 2 runs (8 to 20 atoms): 6 to 9 s each on 16 vCPUs (AMD EPYC).", "HSE06 band edges of a bulk crystal in our DFT code (20 atoms): 9 s on 60 vCPUs (AMD EPYC).", "HSE06 band edges of a bulk crystal in our DFT code (8 atoms): 8 s on 16 vCPUs (AMD EPYC).", "r²SCAN+rVV10 relaxation of a slab in our DFT code, 4 runs (72 to 122 atoms): 50 to 1,373 s each on 16 vCPUs (Intel Xeon).", "r²SCAN+rVV10 single point of a slab in our DFT code, 2 runs (72 to 122 atoms): 114 to 331 s each on 16 vCPUs (Intel Xeon).", "r²SCAN+rVV10 relaxation of a slab in our DFT code (50 atoms): 221 s on 16 vCPUs (Intel Xeon).", "r²SCAN+rVV10 single point of a slab in our DFT code (50 atoms): 256 s on 16 vCPUs (Intel Xeon)."]}